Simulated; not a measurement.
{"series": "Selective deposition: Ru(tmm)(CO)₃ [tricarbonyl(trimethylenemethane)ruthenium] on a layer of each inhibitor on bare Pt(111)", "what_changes": "the inhibitor", "about": "These values are gathered from the members' own records, and the series may have further members that aren't given here. A pair of members is compared in the methods that have both. The methods disagree on it if two put it in opposite orders, each by more than any stated margin, and it's otherwise too close to tell if one is within that margin. Signs are counted likewise. A percentage is null where the mean size is within the margin. Agreement between methods doesn't show that they're right.", "quantities": [{"quantity": "the whole precursor's adsorption energy on the full layer, in eV", "methods_and_checks": ["Plane-wave PAW DFT on slabs in the DFT code. Learned potentials proposed the structures, r²SCAN+rVV10 converged them, and any other method is a single point on those. Energies have no zero-point terms. Each member has the fastest of its searched reactions, by transition-state theory at 250 °C and 10 Pa, so the sort can change along the series. A product can fall back until its by-product leaves, or until a further step uses it up, which is assumed to take a second. An H atom that splits off an arriving molecule on a metal is assumed not to return. The layer is one packing in a small periodic cell, on an ideal slab, and a missing molecule repeats in every cell. A real layer has a range of gaps, and boundaries and dirt, and can spread aside to make room. A co-reactant can also change it, as by hydrolysing a silane's remaining ligands. So these numbers don't say whether a real film grows. No barrier in a layer has been checked against a measurement. Forty cases on layers were searched again, from another seed and with twice the effort. In r²SCAN+rVV10, 76 bound states moved by 0.06 eV on average (5% of the binding), and three were lower by 0.2 to 0.9 eV. 126 reactions' tops moved by 0.15 eV (13% of their mean distance from the gas's level): 12 were lower by 0.2 to 1.3 eV, and 14 higher by 0.2 to 1.0. So the fastest rate at 250 °C moved over a hundredfold on 17 of 75 faces. Both searches share their potentials and their rules for sites, and can miss the same path. These are calculated steps on ideal slabs, and no forecast of whether or where a film grows, even where the methods agree. A rule that we built on such steps called 22 of 50 published cases of selective deposition rightly (44%), where always saying “no selectivity” gets 25."], "members": [{"member": "AcOH [acetic acid]", "r²SCAN+rVV10": -0.38, "rev-vdW-DF2": -0.28, "optB88-vdW": -0.44}, {"member": "BuPO₃H₂ [butylphosphonic acid]", "r²SCAN+rVV10": -0.37, "rev-vdW-DF2": -0.3, "optB88-vdW": -0.46}, {"member": "BuSH [butanethiol]", "r²SCAN+rVV10": -0.43, "rev-vdW-DF2": -0.33, "optB88-vdW": -0.54}, {"member": "EtOH [ethanol]", "r²SCAN+rVV10": -0.52, "rev-vdW-DF2": -0.38, "optB88-vdW": -0.58}, {"member": "Hacac [acetylacetone (enol)]", "r²SCAN+rVV10": -0.68, "rev-vdW-DF2": -0.57, "optB88-vdW": -0.8}, {"member": "Si(nPr)(OMe)₃ [trimethoxy(propyl)silane]", "r²SCAN+rVV10": -0.59, "rev-vdW-DF2": -0.45, "optB88-vdW": -0.71}, {"member": "SiMe₂(NMe₂)₂ [bis(dimethylamino)dimethylsilane]", "r²SCAN+rVV10": -2.28, "rev-vdW-DF2": -1.62, "optB88-vdW": -1.62}, {"member": "SiMe₃(NMe₂) [(dimethylamino)trimethylsilane]", "note": "It binds more strongly beyond a barrier to its entry.", "r²SCAN+rVV10": -0.54, "rev-vdW-DF2": -0.43, "optB88-vdW": -0.65}, {"member": "aniline", "note": "It binds more strongly beyond a barrier to its entry.", "r²SCAN+rVV10": -0.76, "rev-vdW-DF2": -0.57, "optB88-vdW": -0.79}, {"member": "butanal", "r²SCAN+rVV10": -0.4, "rev-vdW-DF2": -0.34, "optB88-vdW": -0.53}, {"member": "hexyne [3-hexyne]", "r²SCAN+rVV10": -0.65, "rev-vdW-DF2": -0.54, "optB88-vdW": -0.78}, {"member": "pyridine", "r²SCAN+rVV10": -0.51, "rev-vdW-DF2": -0.43, "optB88-vdW": -0.63}], "agreement": {"margin": 0.1, "all methods": {"on_each_member's_sign": {"agree": 12, "disagree": 0}, "on_each_pair's_order": {"agree": 40, "disagree": 0, "too_close_to_tell": 26}}, "rev-vdW-DF2 against r²SCAN+rVV10": {"on_each_member's_sign": {"agree": 12, "disagree": 0}, "on_each_pair's_order": {"agree": 41, "disagree": 0, "too_close_to_tell": 25}, "mean_difference": 0.156, "mean_absolute_difference_as_percent_of_the_mean_size": 23.1, "mean_absolute_difference_in_changes_between_members_as_percent_of_their_mean_size": 30.0}, "optB88-vdW against r²SCAN+rVV10": {"on_each_member's_sign": {"agree": 12, "disagree": 0}, "on_each_pair's_order": {"agree": 44, "disagree": 0, "too_close_to_tell": 22}, "mean_difference": -0.035, "mean_absolute_difference_as_percent_of_the_mean_size": 21.5, "mean_absolute_difference_in_changes_between_members_as_percent_of_their_mean_size": 37.5}}}, {"quantity": "the energy of the fastest reaction's top on the full layer, from the reactants, in eV", "methods_and_checks": ["Plane-wave PAW DFT on slabs in the DFT code. Learned potentials proposed the structures, r²SCAN+rVV10 converged them, and any other method is a single point on those. Energies have no zero-point terms. Each member has the fastest of its searched reactions, by transition-state theory at 250 °C and 10 Pa, so the sort can change along the series. A product can fall back until its by-product leaves, or until a further step uses it up, which is assumed to take a second. An H atom that splits off an arriving molecule on a metal is assumed not to return. The layer is one packing in a small periodic cell, on an ideal slab, and a missing molecule repeats in every cell. A real layer has a range of gaps, and boundaries and dirt, and can spread aside to make room. A co-reactant can also change it, as by hydrolysing a silane's remaining ligands. So these numbers don't say whether a real film grows. No barrier in a layer has been checked against a measurement. Forty cases on layers were searched again, from another seed and with twice the effort. In r²SCAN+rVV10, 76 bound states moved by 0.06 eV on average (5% of the binding), and three were lower by 0.2 to 0.9 eV. 126 reactions' tops moved by 0.15 eV (13% of their mean distance from the gas's level): 12 were lower by 0.2 to 1.3 eV, and 14 higher by 0.2 to 1.0. So the fastest rate at 250 °C moved over a hundredfold on 17 of 75 faces. Both searches share their potentials and their rules for sites, and can miss the same path. These are calculated steps on ideal slabs, and no forecast of whether or where a film grows, even where the methods agree. A rule that we built on such steps called 22 of 50 published cases of selective deposition rightly (44%), where always saying “no selectivity” gets 25."], "members": [{"member": "AcOH [acetic acid]", "note": "[C₂H₃O₂]* + Ru(tmm)(CO)₃ → [C₂H₃O₂]Ru(tmm)(CO)₂* + CO, where the inhibitor's group is in square brackets.", "rev-vdW-DF2": 1.76, "optB88-vdW": 1.47}, {"member": "BuPO₃H₂ [butylphosphonic acid]", "note": "[C₄H₁₀O₃P]* + Ru(tmm)(CO)₃ → [C₄H₁₀O₃P]Ru(tmm)(CO)₂* + CO, where the inhibitor's group is in square brackets.", "r²SCAN+rVV10": 1.19, "rev-vdW-DF2": 1.29, "optB88-vdW": 1.0}, {"member": "BuSH [butanethiol]", "note": "Ru(tmm)(CO)₃ → Ru(tmm)(CO)₂* + CO*. Its top is a constrained structure, and no saddle.", "r²SCAN+rVV10": 3.33, "rev-vdW-DF2": 3.59, "optB88-vdW": 2.93}, {"member": "EtOH [ethanol]", "note": "[C₂H₅O]* + Ru(tmm)(CO)₃ → [C₂H₅O]Ru(tmm)(CO)₂* + CO, where the inhibitor's group is in square brackets.", "r²SCAN+rVV10": 1.17, "rev-vdW-DF2": 1.29, "optB88-vdW": 1.0}, {"member": "Hacac [acetylacetone (enol)]", "note": "[C₅H₇O₂]* + Ru(tmm)(CO)₃ → [C₅H₇O₂]Ru(tmm)(CO)₂* + CO, where the inhibitor's group is in square brackets.", "r²SCAN+rVV10": 1.17, "rev-vdW-DF2": 1.27, "optB88-vdW": 0.98}, {"member": "Si(nPr)(OMe)₃ [trimethoxy(propyl)silane]", "note": "Ru(tmm)(CO)₃ → Ru(tmm)(CO)₂* + CO*. Its top is a constrained structure, and no saddle. Somewhere on its path inhibitors have moved across the face, with no barrier calculated for that.", "r²SCAN+rVV10": -0.57, "rev-vdW-DF2": -0.48, "optB88-vdW": -0.74}, {"member": "SiMe₂(NMe₂)₂ [bis(dimethylamino)dimethylsilane]", "note": "Ru(tmm)(CO)₃ → Ru(tmm)(CO)₂* + CO*.", "r²SCAN+rVV10": -2.27, "rev-vdW-DF2": -1.6, "optB88-vdW": -1.6}, {"member": "SiMe₃(NMe₂) [(dimethylamino)trimethylsilane]", "note": "Ru(tmm)(CO)₃ → Ru(tmm)(CO)₂* + CO*. Its top is a constrained structure, and no saddle. Somewhere on its path inhibitors have moved across the face, with no barrier calculated for that.", "r²SCAN+rVV10": 0.26, "rev-vdW-DF2": 0.61, "optB88-vdW": 0.44}, {"member": "aniline", "note": "Ru(tmm)(CO)₃ → Ru(tmm)(CO)₂* + CO*. Its top is a constrained structure, and no saddle. Somewhere on its path inhibitors have moved across the face, with no barrier calculated for that.", "r²SCAN+rVV10": -0.32, "rev-vdW-DF2": 0.03, "optB88-vdW": -0.18}, {"member": "butanal", "note": "Ru(tmm)(CO)₃ → C₇H₅O₃Ru* + H*, by C–H scission. Somewhere on its path inhibitors have moved across the face, with no barrier calculated for that.", "r²SCAN+rVV10": 2.65, "rev-vdW-DF2": 3.13, "optB88-vdW": 3.0}, {"member": "hexyne [3-hexyne]", "note": "Ru(tmm)(CO)₃ → C₇H₅O₃Ru* + H*, by C–H scission.", "r²SCAN+rVV10": 2.18, "rev-vdW-DF2": 2.36, "optB88-vdW": 2.2}, {"member": "pyridine", "note": "Ru(tmm)(CO)₃ → C₇H₅O₃Ru* + H*, by C–H scission. Somewhere on its path inhibitors have moved across the face, with no barrier calculated for that.", "r²SCAN+rVV10": 1.22, "rev-vdW-DF2": 1.62, "optB88-vdW": 1.46}]}, {"quantity": "the whole precursor's adsorption energy on the layer with one molecule missing, in eV", "methods_and_checks": ["Plane-wave PAW DFT on slabs in the DFT code. Learned potentials proposed the structures, r²SCAN+rVV10 converged them, and any other method is a single point on those. Energies have no zero-point terms. Each member has the fastest of its searched reactions, by transition-state theory at 250 °C and 10 Pa, so the sort can change along the series. A product can fall back until its by-product leaves, or until a further step uses it up, which is assumed to take a second. An H atom that splits off an arriving molecule on a metal is assumed not to return. The layer is one packing in a small periodic cell, on an ideal slab, and a missing molecule repeats in every cell. A real layer has a range of gaps, and boundaries and dirt, and can spread aside to make room. A co-reactant can also change it, as by hydrolysing a silane's remaining ligands. So these numbers don't say whether a real film grows. No barrier in a layer has been checked against a measurement. Forty cases on layers were searched again, from another seed and with twice the effort. In r²SCAN+rVV10, 76 bound states moved by 0.06 eV on average (5% of the binding), and three were lower by 0.2 to 0.9 eV. 126 reactions' tops moved by 0.15 eV (13% of their mean distance from the gas's level): 12 were lower by 0.2 to 1.3 eV, and 14 higher by 0.2 to 1.0. So the fastest rate at 250 °C moved over a hundredfold on 17 of 75 faces. Both searches share their potentials and their rules for sites, and can miss the same path. These are calculated steps on ideal slabs, and no forecast of whether or where a film grows, even where the methods agree. A rule that we built on such steps called 22 of 50 published cases of selective deposition rightly (44%), where always saying “no selectivity” gets 25."], "members": [{"member": "AcOH [acetic acid]", "r²SCAN+rVV10": -0.57, "rev-vdW-DF2": -0.42, "optB88-vdW": -0.68}, {"member": "BuPO₃H₂ [butylphosphonic acid]", "r²SCAN+rVV10": -0.77, "rev-vdW-DF2": -0.63, "optB88-vdW": -0.91}, {"member": "BuSH [butanethiol]", "r²SCAN+rVV10": -0.57, "rev-vdW-DF2": -0.52, "optB88-vdW": -0.8}, {"member": "EtOH [ethanol]", "r²SCAN+rVV10": -0.78, "rev-vdW-DF2": -0.56, "optB88-vdW": -0.79}, {"member": "Hacac [acetylacetone (enol)]", "r²SCAN+rVV10": -2.78, "rev-vdW-DF2": -2.05, "optB88-vdW": -2.08}, {"member": "Si(nPr)(OMe)₃ [trimethoxy(propyl)silane]", "r²SCAN+rVV10": -3.73, "rev-vdW-DF2": -3.14, "optB88-vdW": -3.29}, {"member": "SiMe₂(NMe₂)₂ [bis(dimethylamino)dimethylsilane]", "r²SCAN+rVV10": -4.04, "rev-vdW-DF2": -3.35, "optB88-vdW": -3.42}, {"member": "SiMe₃(NMe₂) [(dimethylamino)trimethylsilane]", "r²SCAN+rVV10": -4.08, "rev-vdW-DF2": -3.42, "optB88-vdW": -3.52}, {"member": "aniline", "r²SCAN+rVV10": -3.96, "rev-vdW-DF2": -3.32, "optB88-vdW": -3.41}, {"member": "butanal", "r²SCAN+rVV10": -0.52, "rev-vdW-DF2": -0.38, "optB88-vdW": -0.65}, {"member": "hexyne [3-hexyne]", "note": "It binds more strongly beyond a barrier to its entry.", "r²SCAN+rVV10": -0.68, "rev-vdW-DF2": -0.09, "optB88-vdW": -0.15}, {"member": "pyridine", "note": "It binds more strongly beyond a barrier to its entry.", "r²SCAN+rVV10": -0.61, "rev-vdW-DF2": -0.46, "optB88-vdW": -0.72}], "agreement": {"margin": 0.1, "all methods": {"on_each_member's_sign": {"agree": 11, "disagree": 0, "too_close_to_tell": 1}, "on_each_pair's_order": {"agree": 48, "disagree": 3, "too_close_to_tell": 15}}, "rev-vdW-DF2 against r²SCAN+rVV10": {"on_each_member's_sign": {"agree": 11, "disagree": 0, "too_close_to_tell": 1}, "on_each_pair's_order": {"agree": 48, "disagree": 3, "too_close_to_tell": 15}, "mean_difference": 0.396, "mean_absolute_difference_as_percent_of_the_mean_size": 20.6, "mean_absolute_difference_in_changes_between_members_as_percent_of_their_mean_size": 17.4}, "optB88-vdW against r²SCAN+rVV10": {"on_each_member's_sign": {"agree": 12, "disagree": 0}, "on_each_pair's_order": {"agree": 49, "disagree": 3, "too_close_to_tell": 14}, "mean_difference": 0.222, "mean_absolute_difference_as_percent_of_the_mean_size": 17.9, "mean_absolute_difference_in_changes_between_members_as_percent_of_their_mean_size": 23.8}}}, {"quantity": "the energy of the fastest reaction's top on the layer with one molecule missing, from the reactants, in eV", "methods_and_checks": ["Plane-wave PAW DFT on slabs in the DFT code. Learned potentials proposed the structures, r²SCAN+rVV10 converged them, and any other method is a single point on those. Energies have no zero-point terms. Each member has the fastest of its searched reactions, by transition-state theory at 250 °C and 10 Pa, so the sort can change along the series. A product can fall back until its by-product leaves, or until a further step uses it up, which is assumed to take a second. An H atom that splits off an arriving molecule on a metal is assumed not to return. The layer is one packing in a small periodic cell, on an ideal slab, and a missing molecule repeats in every cell. A real layer has a range of gaps, and boundaries and dirt, and can spread aside to make room. A co-reactant can also change it, as by hydrolysing a silane's remaining ligands. So these numbers don't say whether a real film grows. No barrier in a layer has been checked against a measurement. Forty cases on layers were searched again, from another seed and with twice the effort. In r²SCAN+rVV10, 76 bound states moved by 0.06 eV on average (5% of the binding), and three were lower by 0.2 to 0.9 eV. 126 reactions' tops moved by 0.15 eV (13% of their mean distance from the gas's level): 12 were lower by 0.2 to 1.3 eV, and 14 higher by 0.2 to 1.0. So the fastest rate at 250 °C moved over a hundredfold on 17 of 75 faces. Both searches share their potentials and their rules for sites, and can miss the same path. These are calculated steps on ideal slabs, and no forecast of whether or where a film grows, even where the methods agree. A rule that we built on such steps called 22 of 50 published cases of selective deposition rightly (44%), where always saying “no selectivity” gets 25."], "members": [{"member": "AcOH [acetic acid]", "note": "[C₂H₃O₂]* + Ru(tmm)(CO)₃ → [C₂H₃O₂]Ru(tmm)(CO)₂* + CO, where the inhibitor's group is in square brackets.", "rev-vdW-DF2": 1.65, "optB88-vdW": 1.37}, {"member": "BuPO₃H₂ [butylphosphonic acid]", "note": "Ru(tmm)(CO)₃ → C₇H₅O₃Ru* + H*, by C–H scission. Somewhere on its path other bonds changed too, or an inhibitor was pushed up.", "r²SCAN+rVV10": 0.43, "rev-vdW-DF2": 1.16, "optB88-vdW": 1.12}, {"member": "BuSH [butanethiol]", "note": "Ru(tmm)(CO)₃ → C₇H₅O₃Ru* + H*, by C–H scission.", "r²SCAN+rVV10": 0.73, "rev-vdW-DF2": 0.94, "optB88-vdW": 0.61}, {"member": "EtOH [ethanol]", "note": "Ru(tmm)(CO)₃ → C₇H₅O₃Ru* + H*, by C–H scission.", "r²SCAN+rVV10": 0.37, "rev-vdW-DF2": 0.73, "optB88-vdW": 0.62}, {"member": "Hacac [acetylacetone (enol)]", "note": "Ru(tmm)(CO)₃ → Ru(tmm)(CO)₂* + CO*.", "r²SCAN+rVV10": -2.59, "rev-vdW-DF2": -1.83, "optB88-vdW": -1.85}, {"member": "Si(nPr)(OMe)₃ [trimethoxy(propyl)silane]", "note": "Ru(tmm)(CO)₃ → Ru(tmm)(CO)₂* + CO*.", "r²SCAN+rVV10": -3.43, "rev-vdW-DF2": -2.81, "optB88-vdW": -2.97}, {"member": "SiMe₂(NMe₂)₂ [bis(dimethylamino)dimethylsilane]", "note": "Ru(tmm)(CO)₃ → Ru(tmm)(CO)₂* + CO*.", "r²SCAN+rVV10": -3.78, "rev-vdW-DF2": -3.05, "optB88-vdW": -3.12}, {"member": "SiMe₃(NMe₂) [(dimethylamino)trimethylsilane]", "note": "Ru(tmm)(CO)₃ → Ru(tmm)(CO)₂* + CO*.", "r²SCAN+rVV10": -3.82, "rev-vdW-DF2": -3.13, "optB88-vdW": -3.22}, {"member": "aniline", "note": "Ru(tmm)(CO)₃ → Ru(tmm)(CO)₂* + CO*.", "r²SCAN+rVV10": -3.72, "rev-vdW-DF2": -3.05, "optB88-vdW": -3.13}, {"member": "butanal", "note": "Ru(tmm)(CO)₃ → C₇H₅O₃Ru* + H*, by C–H scission.", "r²SCAN+rVV10": 1.34, "rev-vdW-DF2": 1.87, "optB88-vdW": 1.68}, {"member": "hexyne [3-hexyne]", "note": "Ru(tmm)(CO)₃ → C₇H₅O₃Ru* + H*, by C–H scission.", "r²SCAN+rVV10": -0.21, "rev-vdW-DF2": 0.36, "optB88-vdW": 0.37}, {"member": "pyridine", "note": "Ru(tmm)(CO)₃ → Ru(tmm)(CO)₂* + CO*. Its top is a constrained structure, and no saddle. Somewhere on its path inhibitors have moved across the face, with no barrier calculated for that.", "r²SCAN+rVV10": -0.27, "rev-vdW-DF2": 0.17, "optB88-vdW": -0.04}]}]}